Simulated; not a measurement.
{"formula": "Ca5As3F", "space_group": "I4/mcm", "property": "orbital make-up of the electronic states", "method": {"name": "r²SCAN, with Löwdin's projections of the states", "program": "our DFT code", "known_error": "In our tests on 61 crystals, our DFT code and VASP agreed within 0.05 eV on a centre and 1 point on a share nine times in ten, but another choice of orbitals often changes a share by 10 to 60% of itself, and typically moves a centre by 0.1 eV, or by 0.3 for an early metal's d and 0.7 for a metal's p."}, "notes": ["Our DFT code projects the states on free atoms' orbitals, made orthogonal by Löwdin's method, and our own script averages over energy, so counts and shares are approximate.", "A shell's centre is the mean energy of the middle 80% of its filled states, over all its element's atoms, and its marks are the means around their 10% and 90% points. Its count includes its share of the bonds, so a formally empty shell has one too.", "What a shell has below the lowest energy that is counted, as in the 2s bands of N, O and F, is left out, so its count can be short.", "Energies are from the valence-band top, and states are counted down to −12 eV, or −17 for As 4s. A shell may have gaps between its marks, so its centre is a mean and needn't be a level. Weight in a distant band can pull a mark far out, and the centre too.", "The shares of the highest filled and the lowest empty state are means over any states that are degenerate with them. Those within 0.3 eV can differ, since a flatter band nearby can outweigh that state.", "The rest of the states lies in shells that aren't named, such as most elements' outer s, or in no orbital, as between the atoms. Most metals' empty p shells aren't projected on, so their neighbours' counts and shares take in part of that weight.", "The empty d shell of Ca is projected on for the shares, and not for the counts.", "The d shell of Ca is wide enough to take in part of the neighbours' states, so its weight in the filled states can be too high.", "The remaining notes are on the crystal's structure and ground state.", "The gap in r²SCAN is typically 20 to 30% too narrow, by our tests."], "structure": {"cell": {"a": 8.008, "c": 13.416}, "sites": [["Ca", "4c", 0, 0, 0], ["Ca", "16l", 0.1514, 0.6514, 0.137], ["As", "4a", 0, 0, 0.25], ["As", "8h", 0.3437, 0.8437, 0], ["F", "4b", 0, 0.5, 0.25]], "relaxed_in": "r²SCAN", "starting_structure": "a guess, made by putting other elements into another crystal's structure, and relaxing or resizing it with learned potentials"}, "values": {"filled_shells": {"As 4s": {"electrons_per_atom": 1.8, "centre_eV": -9.85, "lower_mark_eV": -10.3, "upper_mark_eV": -9.2}, "As 4p": {"electrons_per_atom": 5.0, "centre_eV": -1.79, "lower_mark_eV": -3.0, "upper_mark_eV": -0.8}, "F 2p": {"electrons_per_atom": 5.8, "centre_eV": -7.7, "lower_mark_eV": -7.8, "upper_mark_eV": -7.6}}, "shares_within_0.3_eV_of_the_valence_band_top_percent": {"As 4p": 74, "Ca 3d": 22, "F 2p": 1, "As 4s": 1, "the rest": 3}, "shares_within_0.3_eV_of_the_conduction_band_bottom_percent": {"Ca 3d": 63, "As 4s": 3, "As 4p": 3, "F 2p": 1, "the rest": 29}, "shares_of_the_highest_filled_state_percent": {"As 4p": 80, "Ca 3d": 16, "F 2p": 1, "As 4s": 1, "the rest": 2}, "shares_of_the_lowest_empty_state_percent": {"Ca 3d": 71, "F 2p": 1, "As 4p": 1, "As 4s": 1, "the rest": 25}}, "ground_state": {"method": "r²SCAN", "program": "our DFT code", "energy_above_hull_meV_per_atom": 0, "magnetic_order": "none"}, "run_times": {"this_property": ["Our DFT code, r²SCAN single point with density of states, 2 runs (18 atoms, 4×4×4 k-mesh, 9×9×9 k-mesh for the density of states): 25 to 35 s each on 16 vCPUs (AMD EPYC).", "Of these, the runs added for the analysis of the shells (methods run: r²SCAN) used 6.7 vCPU-minutes.", "Of these, the runs added for the analysis of the band edges (methods run: r²SCAN) used 9.3 vCPU-minutes.", "A calculation may also rest on runs that weren't added for it."]}}